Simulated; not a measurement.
{"property": "how strain changes a point defect's energies", "host": "polar orthorhombic HfO2", "formula": "HfO2", "defect": "N on a site of O paired with Si on a site of Hf", "symbol": "N_O–Si_Hf", "method": "Plane-wave PAW DFT, in a supercell of 144 sites with one k-point away from Γ, Gaussian smearing of 0.01 eV and no symmetry, at 0 K and without vibrations, dispersion or spin–orbit coupling. Each charge starts from its own lowest site, structure and spin, which a search of many sites, rebonded shapes and random moves had found in r²SCAN and HSE06, without strain and with an older build. HSE06 relaxed the atoms to 0.005 eV/Å without strain, and to 0.01 at each strain of the series. DD-r²SCAN and r²SCAN each moved the atoms again, without strain. Each method has its own lattice and elastic constants, and its cutoff's middle is 510 eV in HSE06, 570 eV in DD-r²SCAN and 570 eV in r²SCAN. DD-r²SCAN is a dielectric-dependent global hybrid on r²SCAN, whose 21.2% of exact exchange is the inverse of r²SCAN's optical permittivity. Each relaxed cell was searched for lower electronic states. A strained one starts from the unstrained structure and magnetic order, so another form may come lower under strain. Dipoles come from the stress less the perfect supercell's, averaged over the defect's own symmetry. Charged formation energies have Kumagai and Oba's correction, with r²SCAN's static permittivity and its slope in the strain. Their dipoles take the band edge's own slope, in place of the program's estimated offset.", "known_error": "Against measurements, and as a share of their mean size, HSE06 missed the volumes of 12 dopants in Si, Ge, GaAs and diamond by 20% on average, the pressure shifts of 16 levels in Si, Ge, GaAs and InP by 19%, and the traceless dipoles of 6 defects in Si and diamond by 26%, with every clear sign right. Most of those levels' shifts are largely the band's own. No other host was checked, and so no oxide or nitride.", "definitions": "Strain and stress are positive in tension. The conventional cell's a lies along x and its b in the plane of x and y, and tensors are listed as xx, yy, zz, yz, xz and xy. The elastic dipole is minus the formation energy's slope in the strain, with the atoms' chemical potentials fixed. The relaxation volume is that energy's slope in the pressure, where 1 Å³ is 6.24 meV/GPa. It's the crystal's change of volume at a fixed number of sites. An atom's listed neighbours are only its nearest, and may leave out bonds that are over about a tenth longer. A charged defect's values depend on where its electrons go, and have the Fermi level tied to the valence band's top unless they name the conduction band. Where a strain splits either edge, dipoles and slopes take its mean, while the series takes the highest valence state and the lowest conduction one. Under biaxial strain the crystal is a film on the named plane with a free face, and under uniaxial stress a bar along the named direction with free sides, both by linear elasticity. The values hold only for the printed form and its copies under the host's symmetry. Any form on an unlike site or along an unlike bond wasn't strained, though it can lie close in energy and have slopes of the other sign.", "notes": ["By the search it can also take the charge -6, -3, -2, +4 and +5, at which it wasn't strained."], "host_crystal": {"space_group": "Pca2_1", "a_b_c_Å": {"HSE06": [5.245, 5.034, 5.061], "DD-r²SCAN": [5.226, 5.017, 5.043], "r²SCAN": [5.246, 5.03, 5.059]}, "volume_per_atom_Å3": {"HSE06": 11.14, "DD-r²SCAN": 11.02, "r²SCAN": 11.12}, "bulk_modulus_GPa": {"HSE06": 222, "DD-r²SCAN": 235, "r²SCAN": 223}, "elastic_constants_in_HSE06_GPa": {"C11": 384, "C12": 146, "C13": 108, "C22": 425, "C23": 134, "C33": 416, "C44": 100, "C55": 93, "C66": 137}, "band_gap_eV": {"HSE06": 6.09, "DD-r²SCAN": 6.9, "r²SCAN": 4.94}, "gap_under_pressure_meV_per_GPa": {"HSE06": 8.8, "DD-r²SCAN": 11.3, "r²SCAN": 11.1}, "dipole_to_add_per_unit_charge_for_the_conduction_band_in_HSE06_eV": [-0.1, 2.9, 3.4, 0.0, 0.0, 0.0]}, "states": [{"charge": 3, "net_spin_μB": 0, "structure_in_HSE06": {"point_group_within_0.1_Å": "1", "in_words": "One Si has 4 O at 1.69 to 1.80 Å and 1 N at 1.80 Å, and lies 0.80 Å from a site of Hf, which in the perfect crystal has 7 neighbours at a mean 2.15 Å. One N lies between the sites, with 2 O at 1.43 to 1.44 Å and 1 Si at 1.80 Å. A site of O, which in the perfect crystal has 3 neighbours at a mean 2.10 Å, is empty, with 2 Hf at 2.30 to 2.31 Å and 1 Si at 2.70 Å from its middle. The host's other largest moves are O by 0.30 Å and O by 0.30 Å.", "nearest_atoms_Å": ["Si 0.11 -1.41 0.19", "N 0.56 0.33 0.32", "O 1.84 0.42 -0.32", "O 0.81 0.48 1.73", "O -1.04 -1.69 1.38", "O 1.19 -1.98 -1.01", "O -1.23 -1.55 -0.98", "O 1.33 -2.00 1.36", "O -1.34 3.13 -1.05", "Hf -2.56 2.12 0.31", "Hf -0.07 2.16 -2.47"]}, "Bader_charges_and_volumes_in_HSE06": "Si +3.27 e and 2.9 Å³; N -0.42 e and 11.3 Å³; the perfect host's Hf +2.78 e and 9.7 Å³; the perfect host's O -1.39 e and 11.9 Å³", "elastic_dipole_eV": {"HSE06": [1.0, -0.4, -7.1, 1.9, -3.2, -0.3], "DD-r²SCAN": [-0.2, -1.5, -8.0, 2.0, -3.2, -0.1], "r²SCAN": [0.6, -0.4, -7.0, 1.8, -3.2, -0.1]}, "relaxation_volume_Å3": {"HSE06": -1.6, "DD-r²SCAN": -2.3, "r²SCAN": -1.7}, "relaxation_volume_with_the_Fermi_level_at_the_conduction_band_Å3": {"HSE06": 2.6, "DD-r²SCAN": 3.2, "r²SCAN": 3.6}, "slopes_of_the_formation_energy": {"meV_per_%_of_biaxial_strain": {"(0 0 1)": {"HSE06": -48, "DD-r²SCAN": -31, "r²SCAN": -44}}, "meV_per_%_of_strain_under_uniaxial_stress": {"[1 0 0]": {"HSE06": -23, "DD-r²SCAN": -17, "r²SCAN": -19}}}}, {"charge": 1, "net_spin_μB": 0, "structure_in_HSE06": {"point_group_within_0.1_Å": "1", "in_words": "One Si has 3 O at 1.66 to 1.70 Å and 1 N at 1.73 Å, and lies 0.72 Å from a site of Hf, which in the perfect crystal has 7 neighbours at a mean 2.15 Å. One N lies between the sites, with 1 O at 1.51 Å and 1 Si at 1.73 Å. A site of O, which in the perfect crystal has 3 neighbours at a mean 2.10 Å, is empty, with 1 Hf at 2.12 Å, 1 Hf at 2.31 Å and 1 Si at 2.36 Å from its middle. The host's other largest moves are O by 0.31 Å.", "nearest_atoms_Å": ["N 0.33 -0.14 -0.44", "Si 0.29 0.89 0.95", "O 1.83 -0.17 -0.58", "O -1.01 1.79 1.43", "O 0.76 -0.03 2.25", "O 1.47 2.05 1.34", "Hf 0.02 -1.66 -2.30", "Hf -2.50 -1.80 0.34", "O 1.51 2.48 -1.18"]}, "Bader_charges_and_volumes_in_HSE06": "Si +3.23 e and 3.2 Å³; N -1.24 e and 14.7 Å³", "elastic_dipole_eV": {"HSE06": [3.1, -0.9, 6.3, -8.7, -2.3, 1.8], "DD-r²SCAN": [2.3, -1.3, 6.1, -8.9, -2.2, 1.9], "r²SCAN": [2.5, -0.7, 6.2, -8.5, -2.2, 1.7]}, "relaxation_volume_Å3": {"HSE06": 2.2, "DD-r²SCAN": 1.8, "r²SCAN": 2.1}, "relaxation_volume_with_the_Fermi_level_at_the_conduction_band_Å3": {"HSE06": 3.6, "DD-r²SCAN": 3.6, "r²SCAN": 3.8}, "slopes_of_the_formation_energy": {"meV_per_%_of_biaxial_strain": {"(0 0 1)": {"HSE06": 15, "DD-r²SCAN": 27, "r²SCAN": 18}}, "meV_per_%_of_strain_under_uniaxial_stress": {"[1 0 0]": {"HSE06": -23, "DD-r²SCAN": -16, "r²SCAN": -17}}}}, {"charge": -1, "net_spin_μB": 0, "structure_in_HSE06": {"point_group_within_0.1_Å": "1", "in_words": "One N has 1 Si at 1.76 Å and 3 Hf at 2.17 to 2.38 Å, and lies 0.45 Å from a site of O, which in the perfect crystal has 4 neighbours at a mean 2.18 Å. One Si has 3 O at 1.66 to 1.70 Å and 1 N at 1.76 Å, and lies 0.66 Å from a site of Hf, which in the perfect crystal has 7 neighbours at a mean 2.15 Å. The host's other largest moves are O by 0.39 Å and O by 0.34 Å.", "nearest_atoms_Å": ["N -0.22 0.73 -0.43", "Si 0.22 -0.73 0.43", "O 1.41 -1.74 -0.13", "O -1.15 -1.49 -0.19", "O 0.06 -1.20 2.06", "Hf 0.98 1.98 -1.75", "Hf -1.61 -0.26 -1.90", "Hf -1.90 2.01 0.66", "O 2.47 0.92 -0.75"]}, "Bader_charges_and_volumes_in_HSE06": "N -2.00 e and 14.5 Å³; Si +3.21 e and 3.4 Å³", "elastic_dipole_eV": {"HSE06": [6.5, 5.8, 3.2, 3.6, -1.7, 6.5], "DD-r²SCAN": [6.6, 6.2, 3.7, 3.8, -1.6, 6.9], "r²SCAN": [6.6, 6.0, 3.4, 3.6, -1.6, 6.6]}, "relaxation_volume_Å3": {"HSE06": 3.7, "DD-r²SCAN": 3.7, "r²SCAN": 3.8}, "relaxation_volume_with_the_Fermi_level_at_the_conduction_band_Å3": {"HSE06": 2.3, "DD-r²SCAN": 1.9, "r²SCAN": 2.0}, "slopes_of_the_formation_energy": {"meV_per_%_of_biaxial_strain": {"(0 0 1)": {"HSE06": -104, "DD-r²SCAN": -105, "r²SCAN": -105}}, "meV_per_%_of_strain_under_uniaxial_stress": {"[1 0 0]": {"HSE06": -43, "DD-r²SCAN": -40, "r²SCAN": -42}}}}], "levels": [{"transition": "(+3/+1)", "above_the_valence_band_eV": {"HSE06": 2.18, "DD-r²SCAN": 2.5, "r²SCAN": 1.3}, "growth_of_its_distance_from_the_valence_band_meV_per_GPa": {"HSE06": 12, "DD-r²SCAN": 13, "r²SCAN": 12}, "growth_of_its_distance_from_the_conduction_band_meV_per_GPa": {"HSE06": -3, "DD-r²SCAN": -1, "r²SCAN": -1}}, {"transition": "(+1/-1)", "notes": ["These charges' lowest forms are different centres, on unlike sites, along unlike axes or with their parts exchanged. So this level and its shifts hold only if the defect can move from one to the other."], "above_the_valence_band_eV": {"HSE06": 2.32, "DD-r²SCAN": 2.69, "r²SCAN": 1.48}, "growth_of_its_distance_from_the_valence_band_meV_per_GPa": {"HSE06": 5, "DD-r²SCAN": 6, "r²SCAN": 5}, "growth_of_its_distance_from_the_conduction_band_meV_per_GPa": {"HSE06": 4, "DD-r²SCAN": 5, "r²SCAN": 6}}], "agreement_of_the_methods": "Each of the defect's volumes and slopes has 3 methods. Of the 15 that aren't close to zero, they agree on every sign, and their range is a median 20% of the largest size. They agree on the order of the charges' volumes.", "series_in_HSE06": {"hydrostatic_pressure": {"volume_change_%": [-1.5, 0.0, 1.5], "pressure_GPa": [3.48, 0.0, -3.15], "band_gap_eV": [6.121, 6.085, 6.062], "charge_+3": {"change_in_formation_energy_meV": [-45, 0, 14], "the_same_at_the_conduction_band_meV": [62, 0, -56], "mean_distance_from_Si_to_its_4_nearest_O_Å": [1.738, 1.744, 1.75], "mean_distance_from_N_to_its_2_nearest_O_Å": [1.435, 1.437, 1.439]}, "charge_+1": {"change_in_formation_energy_meV": [38, 0, -58], "the_same_at_the_conduction_band_meV": [74, 0, -81], "mean_distance_from_Si_to_its_3_nearest_O_Å": [1.671, 1.673, 1.673], "mean_distance_from_N_to_its_1_nearest_O_Å": [1.507, 1.507, 1.508]}, "charge_-1": {"change_in_formation_energy_meV": [72, 0, -81], "mean_distance_from_N_to_its_1_nearest_Si_Å": [1.757, 1.757, 1.757], "mean_distance_from_Si_to_its_3_nearest_O_Å": [1.682, 1.681, 1.681]}, "(+3/+1)_above_the_valence_band_eV": [2.221, 2.179, 2.143], "(+1/-1)_between_different_centres_above_the_valence_band_eV": [2.34, 2.323, 2.311]}, "biaxial_strain_on_(0 0 1)": {"strain_%": [-2.0, -1.0, 0.0, 1.0, 2.0], "stress_GPa": [-10.51, -5.04, 0.0, 4.52, 8.34], "volume_change_per_unit_strain": 1.42, "band_gap_eV": [6.093, 6.098, 6.085, 6.081, 6.102], "rise_of_the_valence_top_beyond_its_mean_slope_meV": [17, -2, 0, -3, -18], "charge_+3": {"change_in_formation_energy_meV": [95, 29, 0, -66, -187], "the_same_at_the_conduction_band_meV": [118, 67, 0, -79, -137], "mean_distance_from_Si_to_its_4_nearest_O_Å": [1.736, 1.74, 1.744, 1.748, 1.753], "mean_distance_from_N_to_its_2_nearest_O_Å": [1.434, 1.435, 1.437, 1.438, 1.439]}, "charge_+1": {"change_in_formation_energy_meV": [-64, -29, 0, -4, -48], "the_same_at_the_conduction_band_meV": [-57, -16, 0, -8, -31], "mean_distance_from_Si_to_its_3_nearest_O_Å": [1.669, 1.671, 1.673, 1.673, 1.671], "mean_distance_from_N_to_its_1_nearest_O_Å": [1.505, 1.506, 1.507, 1.509, 1.51]}, "charge_-1": {"change_in_formation_energy_meV": [120, 87, 0, -118, -264], "mean_distance_from_N_to_its_1_nearest_Si_Å": [1.762, 1.759, 1.757, 1.754, 1.749], "mean_distance_from_Si_to_its_3_nearest_O_Å": [1.683, 1.682, 1.681, 1.681, 1.68]}, "(+3/+1)_above_the_valence_band_eV": [2.099, 2.15, 2.179, 2.21, 2.249], "(+1/-1)_between_different_centres_above_the_valence_band_eV": [2.415, 2.381, 2.323, 2.265, 2.215], "notes": ["At +2%, the two levels of the charge +1 are in reverse order, so these forms give it no stable range there, though another of its centres might."]}, "uniaxial_stress_along_[1 0 0]": {"strain_%": [-1.0, 0.0, 1.0], "stress_GPa": [-3.36, 0.0, 3.11], "volume_change_per_unit_strain": 0.54, "band_gap_eV": [6.071, 6.085, 6.102], "charge_+3": {"change_in_formation_energy_meV": [21, 0, -28], "the_same_at_the_conduction_band_meV": [-23, 0, 22], "mean_distance_from_Si_to_its_4_nearest_O_Å": [1.741, 1.744, 1.747], "mean_distance_from_N_to_its_2_nearest_O_Å": [1.435, 1.437, 1.438]}, "charge_+1": {"change_in_formation_energy_meV": [17, 0, -30], "the_same_at_the_conduction_band_meV": [2, 0, -13], "mean_distance_from_Si_to_its_3_nearest_O_Å": [1.673, 1.673, 1.672], "mean_distance_from_N_to_its_1_nearest_O_Å": [1.507, 1.507, 1.507]}, "charge_-1": {"change_in_formation_energy_meV": [36, 0, -49], "mean_distance_from_N_to_its_1_nearest_Si_Å": [1.758, 1.757, 1.755], "mean_distance_from_Si_to_its_3_nearest_O_Å": [1.68, 1.681, 1.681]}, "(+3/+1)_above_the_valence_band_eV": [2.177, 2.179, 2.178], "(+1/-1)_between_different_centres_above_the_valence_band_eV": [2.333, 2.323, 2.313]}}, "run_times": ["HSE06 relaxation and search for lower states of the perfect supercell, in the DFT code (144 atoms): 43 s on one H200.", "HSE06 relaxation and search for lower states, in the DFT code, 3 runs (144 atoms): 41 to 43 s each on one H100.", "HSE06 relaxations and searches for lower states under strain of the perfect supercell, in the DFT code, 3 runs (144 atoms): 71 to 142 s each on one H200.", "HSE06 relaxations and searches for lower states under strain, in the DFT code, 3 runs (144 atoms): 287 to 313 s each on one H100.", "DD-r²SCAN relaxation and search for lower states of the perfect supercell, in the DFT code (144 atoms): 57 s on one H100.", "DD-r²SCAN relaxation and search for lower states, in the DFT code, 3 runs (144 atoms): 55 to 78 s each on one H100.", "r²SCAN relaxation and search for lower states of the perfect supercell, in the DFT code (144 atoms): 171 s on 16 vCPUs (AMD EPYC).", "r²SCAN relaxation and search for lower states, in the DFT code, 3 runs (144 atoms): 118 to 325 s each on 16 vCPUs (AMD EPYC, Intel Xeon)."]}